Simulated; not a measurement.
{"formula": "Ba4PAt3", "space_group": "Cmmm", "property": "plasma frequency and Fermi velocity", "method": {"name": "r²SCAN+rVV10", "program": "The DFT code and BoltzTraP2 26.3.1", "known_error": "In our tests on 28 metals, its plasma frequencies missed the measured ones by 13% in the median and were mostly too high, most of all in the magnets Fe and FeSn, at 1.7 and 2.6 times the measured."}, "notes": ["BoltzTraP2 interpolated the bands from 735 irreducible k-points. The sums over the Fermi surface are at 300 K, without spin–orbit coupling. The plasma frequency is Drude's, unscreened. All electrons are taken to have one mean free path λ, which isn't calculated. Correlations that make electrons heavier are left out.", "The remaining notes are on the crystal's structure and ground state.", "Nearly all the compounds of At from which the hull is built are copies of like elements' compounds, so a missing competing phase is likelier than usual.", "Spin–orbit coupling, left out unless a result names it, is strong in At. In our r²SCAN tests it raised four astatides' formation energies by 0.2 eV per At atom, lowered KAtF₄'s by as much, and narrowed the astatides' gaps by up to 0.9 eV."], "values": {"plasma_frequency_eV": 2.45, "rms_fermi_velocity_1e5_m_per_s": 4.46, "resistivity_times_mean_free_path_1e-16_ohm_m2": 38.7, "lowest_plasma_frequency_eV": 2.36, "highest_plasma_frequency_eV": 2.51, "resistivity_times_mean_free_path_along_best_axis_1e-16_ohm_m2": 35.3, "resistivity_times_mean_free_path_along_worst_axis_1e-16_ohm_m2": 41.7}, "structure": {"cell": {"a": 10.144, "b": 14.025, "c": 4.831}, "sites": [["Ba", "4g", 0.2934, 0, 0], ["Ba", "4j", 0, 0.2753, 0.5], ["P", "2c", 0.5, 0, 0.5], ["At", "2d", 0, 0, 0.5], ["At", "4e", 0.25, 0.25, 0]], "relaxed_in": "r²SCAN+rVV10", "starting_structure": "a guess, made by putting other elements into another crystal's structure, with its cell estimated from like compounds, by learned potentials and a fit to DFT's volumes"}, "ground_state": {"method": "r²SCAN+rVV10", "program": "dft", "energy_above_hull_meV_per_atom": 12, "magnetic_order": "none"}, "notes_on_the_results": {"notes": ["The plasma frequency is 2.51 eV along c, 2.49 along a and 2.36 along b, with a root mean square of 2.45. On their own k-mesh, these sums have 0.50 states per eV and atom at the Fermi level.", "The resistivity times λ is 35.3 × 10⁻¹⁶ Ω m² along a, 39.7 along c and 41.7 along b, with a harmonic mean of 38.7."]}, "run_times": {"this_property": ["r²SCAN+rVV10 single point with band energies, 7 runs (8 atoms, 120 k-points): from 18 s (bands at 48 k-points) to 1.9 min (bands at 735 k-points) on 16 vCPUs (Intel Xeon), summing to 6.0 min.", "BoltzTraP2, band interpolation and Boltzmann transport, 4 runs (8 atoms, 3 bands): from 2 s (48 irreducible k-points) to 4 s (735 irreducible k-points) on 4 vCPUs (AMD EPYC), summing to 10 s.", "Together these used 96 vCPU-minutes."]}}